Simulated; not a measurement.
{"material": "Pbcn Mo₂C(101) on P4₂/nmc ZrO₂(101)", "family": "metals on semiconductors and insulators", "design": {"substrate": "ZrO2 P4_2/nmc", "film": "Mo2C", "fit": 1}, "method": "One abrupt interface between two stoichiometric slabs in vacuum, at 0 K, with the film strained to the substrate. Indices are on the axes of each space group's standard setting. Each crystal was relaxed beforehand in r²SCAN+rVV10 in VASP. The learned potential PET-MAD ranked its faces and endings, and with D3 chose the arrangement, and but for magnetic metals and some other magnets set the film's thinning and inner displacements and each slab's far face, which DFT holds as they are. r²SCAN+rVV10 in our DFT code (PAW, 480 eV, dipole correction) relaxed up to 6 Å on each side of the interface, and the same atoms of each slab alone, for up to three pairs of endings. The values are those of the pair with the highest work of separation less the cost of its two cuts, which is the potential's less what the bare slabs gain in DFT. Band edges are those of the unstrained bulk crystals in HSE06, plus any spin–orbit shift from r²SCAN in VASP, lined up by the atoms' potentials in each slab's middle, and followed to the interface along any field there.", "check_against_measurements": {"summary": "The barriers were compared with published measurements on 249 pairs, whatever face was measured and with a pair's two barriers related by its measured gap, and were 0.45 eV off for electrons and 0.53 for holes (root mean square), with the largest misses on wide gaps. Their differences between two substrates under one metal beat predicting none, though for electrons only narrowly without the gaps of over 5 eV, but those between two metals on one substrate didn't: they were 0.44 eV off against 0.38, though 70% of those measured at 0.2 eV or more had the right sign. The works were compared with those of 62 pairs, mostly from liquid drops on ceramics or glass and then raised by 28% (the median by which the solid metals' calculated surface energies exceed their liquids' measured surface tensions), and were 0.76 J/m² too high on average, most of all on nitrides, SiC and diamond, and their differences were worse than predicting none (1.04 against 0.54 J/m²). The dipole is unchecked. Where two metals' barriers were calculated to differ by 0.65 eV or more, the measured difference was typically a third of that, so a ranking of metals is the calculation's, and may not hold in real contacts. The 25 electron barriers that were calculated at 0.6 eV or less, with 1.5 eV or more for holes, were 0.5 eV too low on average. About a fifth of the library was added after this comparison: most of its magnets, ordered alloys and semimetals, every crystal of over 24 atoms, and those with Pr, Nd or a noble gas. Eleven electron barriers with those metals, seven of them Cr's, were then 0.77 eV off, or 0.43 without Cr on BN, which was 2.2 eV too low. Three more were stopped unfinished.", "properties": {"electron barrier": {"bar": "missed, with an error in a change of substrate of 0.63 eV, against a bar of 0.40 and 1.31 for predicting no change", "least_change_taken_as_resolved": "0.65 eV"}, "hole barrier": {"bar": "missed, with an error in a change of substrate of 0.80 eV, against a bar of 0.40 and 1.71 for predicting no change", "least_change_taken_as_resolved": "0.8 eV"}}, "failed": {"a barrier's change between two metals on one substrate": "an error of 0.44 eV, against a bar of 0.40 and 0.38 for predicting no change", "work of separation": "an error in a change of 1.04 J/m², against a bar of 0.45 and 0.54 for predicting no change"}}, "known_limit": "Against measurements of liquid metals on crystals with a gap, this method's works of separation did worse than predicting no change. They are those of ideal, clean faces, and can be many times the measured ones, above all on diamond, SiC and nitrides.", "warnings": ["Nothing tests how far the two crystals would react in time, or whether this interface could be grown. Other faces, endings or oxygen contents can give very different values."], "substrate": {"formula": "ZrO2", "space_group": "P4_2/nmc", "lattice_lengths_A": [3.596, 3.596, 5.201], "face": "(101)", "cells_in_the_ending": 1, "outer_planes_before_relaxing": "O₂, Zr₂ at 0.9 Å, O₂ at 1.6 Å, O₂ at 3.1 Å", "on_the_relaxed_bare_face": "each element's outermost atom lies at a depth of 0.0 Å for O and 0.8 Å for Zr", "hse06_gap_eV": 5.69, "r2scan_rvv10_gap_without_spin_orbit_coupling_eV": 4.58, "spin_orbit_coupling_included": true, "bare_ionisation_energy_eV": 8.26, "bare_electron_affinity_eV": 2.57}, "film": {"formula": "Mo2C", "space_group": "Pbcn", "lattice_lengths_A": [4.721, 6.046, 5.207], "face": "(101)", "cells_in_the_ending": 1, "outer_planes_before_relaxing": "Mo₂C₂, Mo₂ at 0.6 Å, Mo₂C₂ at 1.9 Å, Mo₂ at 2.3 Å", "on_the_relaxed_bare_face": "each element's outermost atom lies at a depth of 0.0 Å for C and 0.1 Å for Mo", "note": "The lattice lengths are the unstrained crystal's, and the bare levels the strained film's.", "bare_work_function_eV": 4.25}, "fit": "1 cell of Mo₂C(101) on 2 of ZrO₂(101), with [010] along [10-1], in 45.5 Å² and 126 atoms; the film is strained by +4.6% and +2.3% in the plane and −2.6% along its normal", "values": {"electron_barrier_eV": 1.91, "hole_barrier_eV": 3.78, "work_of_separation_J_per_m2": 1.9, "shortest_distance_across_A": 2.09, "interface_dipole_eV": -0.24}, "standard_errors": {}, "definitions": {"electron_barrier_eV": "The substrate's conduction edge less the Fermi level.", "hole_barrier_eV": "The Fermi level less the substrate's valence edge.", "work_of_separation_J_per_m2": "The energy to part the interface into two relaxed slabs, with the film still strained.", "shortest_distance_across_A": "The shortest distance between an atom of the substrate and one of the film.", "interface_dipole_eV": "How far joining raises the film's levels against the substrate's, from where a common vacuum level puts them."}, "search": ["the learned potential PET-MAD, with D3's dispersion, relaxed 48 placings of 3 pairs of endings, and has a work of separation of 2.08 J/m² for this one", "ZrO₂ ends, before relaxing and in one cell of its face, in O₂, Zr₂ at 0.9 Å, O₂ at 1.6 Å, O₂ at 3.1 Å", "Mo₂C ends, before relaxing and in one cell of its face, in Mo₂C₂, Mo₂ at 0.6 Å, Mo₂C₂ at 1.9 Å, Mo₂ at 2.3 Å"], "other_endings": ["in the same DFT with Mo₂C ending in Mo, Mo₂C₂ at 1.3 Å, Mo₂ at 1.7 Å, Mo₂C₂ at 3.1 Å (the cut goes through a plane of Mo₂C₂, and leaves it partly filled, with Mo), which ranks 0.06 J/m² behind: electron barrier 1.32 eV, hole barrier 4.38 eV, dipole +0.13 eV and work of separation 1.95 J/m², with a bare work function of 4.02 eV for Mo₂C and Mo–O nearest across (its joined cell's furthest atom, of O, moved 0.57 Å)", "in the same DFT with Mo₂C ending in MoC₂, Mo₂ at 0.5 Å, Mo₂C₂ at 1.9 Å, Mo₂ at 2.3 Å (the cut goes through a plane of Mo₂C₂, and leaves it partly filled, with MoC₂), which ranks 0.25 J/m² behind: electron barrier 1.77 eV, hole barrier 3.92 eV, dipole +0.13 eV and work of separation 1.77 J/m², with a bare work function of 4.47 eV for Mo₂C and Mo–O nearest across (its joined cell's furthest atom, of O, moved 0.74 Å)"], "bonding": "shortest distance across 2.09 Å (Mo–O, the film's atom first); contacts within 1.17 times their covalent radii and 0.7 Å of both atoms' shortest: Mo–O 11.0 per nm² at 2.09–2.24 Å, C–Zr 4.4 per nm² at 2.52–2.75 Å", "structure": {"cell_A": [[0.0, 6.323, 0.0], [-7.192, 0.0, 0.0], [0.0, 0.0, 44.8]], "symbols": "O O Zr Zr O O O O Zr Zr O O O O Zr Zr O O O O Zr Zr O O O O Zr Zr O O O O Zr Zr O O O O Zr Zr O O O O Zr Zr O O O O Zr Zr O O O O Zr Zr O O O O Zr Zr O O O O Zr Zr O O O O Zr Zr O O O O Zr Zr O O Mo Mo C C Mo Mo Mo Mo C C Mo Mo Mo Mo C C Mo Mo Mo Mo C C Mo Mo Mo Mo C C Mo Mo Mo Mo C C Mo Mo Mo Mo C C Mo Mo", "substrate_atoms": 84, "positions_from_the_learned_potential_A": [[-1.82, 5.76, 6.62], [-3.59, 2.26, 6.83], [-3.58, 4.58, 7.56], [-1.8, 1.31, 7.45], [-1.79, 3.7, 8.14], [-3.6, 0.11, 8.4], [-1.8, 1.54, 9.53], [-3.59, 4.3, 9.8], [-3.59, 0.29, 10.45], [-1.8, 3.41, 10.39], [-1.8, 5.74, 11.02], [-3.6, 2.17, 11.3], [-1.8, 3.61, 12.48], [-3.6, 0.02, 12.78], [-3.6, 2.33, 13.37], [-1.8, 5.49, 13.37], [-1.8, 1.47, 13.96], [-3.6, 4.21, 14.26], [-1.8, 5.66, 15.44], [-3.6, 2.07, 15.73], [-3.6, 4.37, 16.33], [-1.8, 1.21, 16.33], [-1.8, 3.52, 16.92], [-3.6, 6.25, 17.21], [-1.8, 1.38, 18.4], [-3.6, 4.11, 18.69], [-3.6, 0.09, 19.28], [-1.8, 3.26, 19.28], [-1.8, 5.56, 19.88], [-3.6, 1.97, 20.17], [-1.77, 3.42, 21.39], [-3.62, 6.12, 21.65], [-3.69, 2.18, 22.22], [-1.83, 5.31, 22.17], [-1.91, 1.33, 22.81], [-3.59, 4.02, 23.26], [-1.49, 5.52, 24.15], [-3.75, 1.86, 24.67], [-3.76, 4.06, 25.36], [-1.9, 1.05, 24.98], [-1.81, 3.21, 25.62], [-3.03, 5.88, 26.08], [-5.41, 5.76, 6.62], [-7.19, 2.26, 6.83], [-7.17, 4.58, 7.56], [-5.4, 1.31, 7.45], [-5.39, 3.7, 8.14], [-0.01, 0.11, 8.4], [-5.4, 1.54, 9.53], [-7.19, 4.3, 9.8], [-7.19, 0.29, 10.45], [-5.39, 3.41, 10.39], [-5.39, 5.74, 11.02], [-0.0, 2.17, 11.3], [-5.39, 3.61, 12.48], [0.0, 0.02, 12.78], [0.0, 2.33, 13.37], [-5.39, 5.49, 13.37], [-5.39, 1.47, 13.96], [0.0, 4.21, 14.26], [-5.39, 5.66, 15.44], [0.0, 2.07, 15.73], [0.0, 4.37, 16.33], [-5.39, 1.21, 16.33], [-5.39, 3.52, 16.92], [0.0, 6.25, 17.21], [-5.39, 1.38, 18.4], [0.0, 4.11, 18.69], [0.0, 0.09, 19.28], [-5.39, 3.26, 19.28], [-5.39, 5.56, 19.88], [0.0, 1.97, 20.17], [-5.34, 3.42, 21.37], [-0.02, 6.17, 21.67], [-0.04, 2.16, 22.23], [-5.43, 5.29, 22.29], [-5.41, 1.22, 22.84], [-6.99, 3.98, 23.16], [-5.35, 5.45, 24.51], [-0.07, 1.8, 24.38], [-0.08, 4.36, 25.23], [-5.6, 1.1, 25.15], [-5.63, 3.18, 25.8], [-0.07, 0.0, 26.14], [-3.71, 5.95, 38.07], [-3.46, 2.93, 37.9], [-5.02, 4.35, 38.18], [-1.41, 2.88, 37.85], [-6.54, 3.04, 37.53], [-6.29, 5.89, 37.42], [-1.47, 4.57, 36.58], [-1.48, 1.33, 36.48], [-3.0, 6.1, 36.24], [-6.58, 1.34, 36.27], [-4.46, 1.41, 36.04], [-4.45, 4.45, 35.95], [-6.78, 6.05, 34.84], [-6.71, 2.93, 34.8], [-1.04, 4.47, 34.56], [-4.61, 2.88, 34.5], [-2.48, 2.88, 34.27], [-2.44, 6.06, 34.25], [-4.78, 4.49, 33.14], [-4.74, 1.33, 33.1], [-6.22, 6.07, 32.84], [-2.63, 1.33, 32.84], [-0.52, 1.31, 32.58], [-0.49, 4.49, 32.54], [-2.82, 6.04, 31.45], [-2.78, 2.87, 31.36], [-4.28, 4.47, 31.12], [-0.64, 2.87, 31.18], [-5.73, 2.85, 30.94], [-5.7, 6.09, 30.85], [-0.83, 4.46, 29.79], [-0.78, 1.36, 29.67], [-2.3, 6.1, 29.46], [-5.86, 1.37, 29.37], [-3.73, 1.39, 29.23], [-3.83, 4.57, 29.13], [-6.17, 6.04, 28.09], [-5.87, 2.93, 27.97], [-0.26, 4.36, 27.75], [-3.84, 2.92, 27.73], [-1.85, 2.93, 27.74], [-1.65, 5.91, 27.6]], "relaxed_positions_A": [[-1.82, 5.76, 6.62], [-3.59, 2.26, 6.83], [-3.58, 4.58, 7.56], [-1.8, 1.31, 7.45], [-1.79, 3.7, 8.14], [-3.6, 0.11, 8.4], [-1.8, 1.54, 9.53], [-3.59, 4.3, 9.8], [-3.59, 0.29, 10.45], [-1.8, 3.41, 10.39], [-1.8, 5.74, 11.02], [-3.6, 2.17, 11.3], [-1.8, 3.61, 12.48], [-3.6, 0.02, 12.78], [-3.6, 2.33, 13.37], [-1.8, 5.49, 13.37], [-1.8, 1.47, 13.96], [-3.6, 4.21, 14.26], [-1.8, 5.66, 15.44], [-3.6, 2.07, 15.73], [-3.6, 4.37, 16.33], [-1.8, 1.21, 16.33], [-1.8, 3.52, 16.92], [-3.6, 6.25, 17.21], [-1.8, 1.38, 18.4], [-3.6, 4.11, 18.69], [-3.6, 0.09, 19.28], [-1.8, 3.26, 19.28], [-1.8, 5.56, 19.88], [-3.6, 1.97, 20.17], [-1.79, 3.43, 21.37], [-3.6, 6.1, 21.63], [-3.69, 2.18, 22.23], [-1.82, 5.3, 22.17], [-1.9, 1.34, 22.82], [-3.62, 4.04, 23.26], [-1.47, 5.52, 24.15], [-3.78, 1.84, 24.63], [-3.79, 4.08, 25.32], [-1.9, 1.06, 24.98], [-1.83, 3.19, 25.61], [-3.08, 5.9, 26.01], [-5.41, 5.76, 6.62], [-7.19, 2.26, 6.83], [-7.17, 4.58, 7.56], [-5.4, 1.31, 7.45], [-5.39, 3.7, 8.14], [-0.01, 0.11, 8.4], [-5.4, 1.54, 9.53], [-7.19, 4.3, 9.8], [-7.19, 0.29, 10.45], [-5.39, 3.41, 10.39], [-5.39, 5.74, 11.02], [-0.0, 2.17, 11.3], [-5.39, 3.61, 12.48], [0.0, 0.02, 12.78], [0.0, 2.33, 13.37], [-5.39, 5.49, 13.37], [-5.39, 1.47, 13.96], [0.0, 4.21, 14.26], [-5.39, 5.66, 15.44], [0.0, 2.07, 15.73], [0.0, 4.37, 16.33], [-5.39, 1.21, 16.33], [-5.39, 3.52, 16.92], [0.0, 6.25, 17.21], [-5.39, 1.38, 18.4], [0.0, 4.11, 18.69], [0.0, 0.09, 19.28], [-5.39, 3.26, 19.28], [-5.39, 5.56, 19.88], [0.0, 1.97, 20.17], [-5.34, 3.44, 21.35], [-0.03, 6.13, 21.64], [-0.0, 2.14, 22.26], [-5.42, 5.32, 22.31], [-5.4, 1.19, 22.71], [-7.0, 3.96, 23.18], [-5.4, 5.48, 24.53], [-0.01, 1.72, 24.41], [-0.09, 4.39, 25.25], [-5.58, 1.08, 25.36], [-5.63, 3.2, 25.82], [-0.12, -0.01, 26.21], [-3.84, 5.94, 38.11], [-3.58, 2.93, 37.94], [-5.14, 4.35, 38.22], [-1.53, 2.88, 37.89], [-6.66, 3.03, 37.57], [-6.42, 5.88, 37.46], [-1.6, 4.57, 36.62], [-1.61, 1.32, 36.51], [-3.13, 6.1, 36.28], [-6.71, 1.34, 36.31], [-4.58, 1.41, 36.08], [-4.57, 4.44, 35.98], [-6.91, 6.05, 34.87], [-6.83, 2.93, 34.84], [-1.17, 4.47, 34.6], [-4.73, 2.88, 34.54], [-2.6, 2.87, 34.31], [-2.57, 6.06, 34.28], [-4.9, 4.49, 33.17], [-4.87, 1.33, 33.13], [-6.35, 6.06, 32.88], [-2.76, 1.33, 32.88], [-0.65, 1.31, 32.62], [-0.61, 4.49, 32.58], [-2.9, 6.01, 31.47], [-2.89, 2.9, 31.44], [-4.39, 4.49, 31.12], [-0.76, 2.86, 31.21], [-5.85, 2.86, 30.92], [-5.83, 6.08, 30.87], [-0.95, 4.44, 29.78], [-0.92, 1.39, 29.69], [-2.38, 6.09, 29.5], [-6.0, 1.4, 29.41], [-3.87, 1.32, 29.17], [-3.95, 4.59, 29.12], [-6.24, 6.02, 28.15], [-5.96, 2.95, 28.01], [-0.36, 4.33, 27.75], [-3.92, 2.87, 27.78], [-1.94, 2.92, 27.74], [-1.75, 5.9, 27.62]], "largest_force_eV_per_A": 0.074}, "run_times": ["structure search with the learned potential PET-MAD and D3 (126 atoms): 433 s on 16 vCPUs (AMD EPYC).", "r²SCAN+rVV10 potentials and edges of a bulk crystal in our DFT code (6 atoms): 4 s on 16 vCPUs (AMD EPYC).", "HSE06 band edges of a bulk crystal in our DFT code (6 atoms): 6 s on 16 vCPUs (AMD EPYC).", "r²SCAN+rVV10 relaxation of a slab in our DFT code, 7 runs (42 to 126 atoms): 56 to 536 s each on 16 vCPUs (AMD EPYC).", "r²SCAN+rVV10 single point of a slab in our DFT code, 7 runs (42 to 126 atoms): 36 to 433 s each on 16 vCPUs (AMD EPYC, Intel Xeon)."]}